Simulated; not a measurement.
{"formula": "Sr2Zn2Bi3", "space_group": "C2/m", "property": "plasma frequency and Fermi velocity", "method": {"name": "r²SCAN+rVV10", "program": "The DFT code and BoltzTraP2 26.3.1", "known_error": "In our tests on 28 metals, its plasma frequencies missed the measured ones by 13% in the median and were mostly too high, most of all in the magnets Fe and FeSn, at 1.7 and 2.6 times the measured."}, "notes": ["BoltzTraP2 interpolated the bands from 2727 irreducible k-points. The sums over the Fermi surface are at 300 K, without spin–orbit coupling. The plasma frequency is Drude's, unscreened. All electrons are taken to have one mean free path λ, which isn't calculated. Correlations that make electrons heavier are left out."], "caution": "Some of these results are doubtful; see the notes after them.", "values": {"plasma_frequency_eV": 0.6, "rms_fermi_velocity_1e5_m_per_s": 3.64, "resistivity_times_mean_free_path_1e-16_ohm_m2": 521, "lowest_plasma_frequency_eV": 0.31, "highest_plasma_frequency_eV": 0.83, "resistivity_times_mean_free_path_along_best_axis_1e-16_ohm_m2": 282, "resistivity_times_mean_free_path_along_worst_axis_1e-16_ohm_m2": null}, "structure": {"cell": {"a": 17.456, "b": 4.694, "c": 12.898, "beta": 126.65}, "sites": [["Sr", "4i", 0.0929, 0, 0.4351], ["Sr", "4i", 0.2414, 0, 0.8454], ["Zn", "4i", 0.0946, 0, 0.1585], ["Zn", "4i", 0.4614, 0, 0.1937], ["Bi", "4i", 0.1074, 0, 0.9538], ["Bi", "4i", 0.3406, 0, 0.6911], ["Bi", "4i", 0.4098, 0, 0.3639]], "relaxed_in": "r²SCAN+rVV10", "starting_structure": "a guess, made by putting other elements into another crystal's structure, and relaxing or resizing it with learned potentials"}, "ground_state": {"method": "r²SCAN+rVV10", "program": "dft", "energy_above_hull_meV_per_atom": 32, "magnetic_order": "none"}, "notes_on_the_results": {"notes": ["The plasma frequency is 0.83 eV along b, 0.56 at 11° from the normal to the ab plane and 0.31 at 11° from a, with a root mean square of 0.60. On their own k-mesh, these sums have 0.032 states per eV and atom at the Fermi level.", "The resistivity times λ is 282 × 10⁻¹⁶ Ω m² along b, 617 at 7° from the normal to the ab plane and 1700 at 7° from a, with a harmonic mean of 521. A product of over 999 isn't given as a value, since it is only rough, and the k-mesh's noise can make it far too low.", "In this method it has few carriers, whose number rests on a slight overlap of the bands, so these figures are only rough.", "The remaining notes are on the crystal's structure and ground state.", "The ground state's bands, in r²SCAN+rVV10, touch or overlap only slightly, and that functional can close a real gap."]}, "run_times": {"this_property": ["r²SCAN+rVV10 single point with band energies, 10 runs (14 atoms, 120 k-points): from 17 s (bands at 55 k-points) to 79 s (bands at 1,363 k-points) on 16 vCPUs, summing to 7.6 min.", "BoltzTraP2, band interpolation and Boltzmann transport, 5 runs (14 atoms, 5 bands): from 3 s (55 irreducible k-points) to 36 s (2,727 irreducible k-points) on 4 vCPUs (AMD EPYC), summing to 54 s.", "Together these used 2.1 vCPU-hours."]}}